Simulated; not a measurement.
{"formula": "LaNiRuAs2", "space_group": "P4/nmm", "property": "orbital make-up of the electronic states", "method": {"name": "r²SCAN, with Löwdin's projections of the states", "program": "our DFT code", "known_error": "In our tests on 61 crystals, our DFT code and VASP agreed within 0.05 eV on a centre and 1 point on a share nine times in ten, but another choice of orbitals often changes a share by 10 to 60% of itself, and typically moves a centre by 0.1 eV, or by 0.3 for an early metal's d and 0.7 for a metal's p."}, "notes": ["Our DFT code projects the states on free atoms' orbitals, made orthogonal by Löwdin's method, and our own script averages over energy, so counts and shares are approximate.", "A shell's centre is the mean energy of the middle 80% of its filled states, over all its element's atoms, and its marks are the means around their 10% and 90% points. Its count includes its share of the bonds, so a formally empty shell has one too.", "Energies are from the Fermi level, and states are counted down to −12 eV, or −17 for La 5d, As 4s and As 4p. A shell may have gaps between its marks, so its centre is a mean and needn't be a level. Weight in a distant band can pull a mark far out, and the centre too.", "Densities of states are of both spins, and are converged to about 5%, except beside narrow peaks and in dips. Those at the Fermi level are averaged over about 0.1 eV, so beside a steep edge they take in its tail.", "The rest of the states lies in shells that aren't named, such as most elements' outer s, or in no orbital, as between the atoms. Most metals' empty p shells aren't projected on, so their neighbours' counts and shares take in part of that weight.", "The d shell of La is wide enough to take in part of the neighbours' states, so its weight in the filled states and at the Fermi level can be too high.", "The f shell of La is empty in the free atom, so its count is mixed in from other states, and its weight in the filled states and at the Fermi level depends much on the projection."], "structure": {"origin_choice": 2, "cell": {"a": 4.283, "c": 9.594}, "sites": [["La", "2c", 0.25, 0.25, 0.2576], ["Ni", "2c", 0.25, 0.25, 0.6116], ["Ru", "2a", 0.75, 0.25, 0], ["As", "2b", 0.75, 0.25, 0.5], ["As", "2c", 0.25, 0.25, 0.8674]], "relaxed_in": "r²SCAN", "starting_structure": "a guess, made by putting other elements into another crystal's structure, and relaxing or resizing it with learned potentials"}, "values": {"filled_shells": {"La 5d": {"electrons_per_atom": 2.2, "centre_eV": null, "lower_mark_eV": null, "upper_mark_eV": -0.5}, "La 4f": {"electrons_per_atom": 0.2, "centre_eV": -2.05, "lower_mark_eV": -5.2, "upper_mark_eV": -0.3}, "Ni 3d": {"electrons_per_atom": 8.8, "centre_eV": -2.24, "lower_mark_eV": -4.1, "upper_mark_eV": -1.1}, "Ru 4d": {"electrons_per_atom": 7.4, "centre_eV": -2.41, "lower_mark_eV": -5.0, "upper_mark_eV": -0.9}, "As 4s": {"electrons_per_atom": 1.5, "centre_eV": -11.81, "lower_mark_eV": -12.8, "upper_mark_eV": -7.0}, "As 4p": {"electrons_per_atom": 3.5, "centre_eV": -4.25, "lower_mark_eV": -6.1, "upper_mark_eV": -1.4}}, "states_at_the_fermi_level_per_eV_per_atom": 0.67, "mean_states_per_eV_per_atom_in_ranges_from_the_fermi_level": {"−1.5 to 0 eV": 0.74, "−0.3 to 0 eV": 0.52, "0 to 0.3 eV": 0.47, "0 to 1.5 eV": 0.51}, "shares_at_the_fermi_level_percent": {"Ru 4d": 23, "Ni 3d": 23, "La 5d": 22, "As 4p": 20, "La 4f": 3, "As 4s": 3, "the rest": 6}, "states_at_the_fermi_level_per_eV_per_atom_of_its_element": {"La 5d": 0.75, "La 4f": 0.11, "Ni 3d": 0.75, "Ru 4d": 0.76, "As 4s": 0.054, "As 4p": 0.34}}, "ground_state": {"method": "r²SCAN", "program": "our DFT code", "energy_above_hull_meV_per_atom": 0, "magnetic_order": "none"}, "notes_on_the_results": {"notes": ["Part of La 5d lies far down, among the s bands, which pull its lower mark down to −9.5 eV, and can pull its centre too, which comes out at −3.15 eV, so neither is given as a value.", "Within 1.5 eV of the Fermi level the density of states, per eV and atom and averaged over about 0.1 eV, is highest (1.33) at −1.40 eV. It stays above half of that from −2.58 to −0.83 eV, which reaches beyond those 1.5 eV. Within 1.5 eV of the Fermi level it is lowest (0.18) at +0.40 eV."]}, "run_times": {"this_property": ["Our DFT code, r²SCAN single point with density of states (10 atoms, 256 k-points, 1,575-point k-mesh for the density of states): 18 s on 16 vCPUs (AMD EPYC)."]}}